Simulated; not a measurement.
{"series": "Pairs of S on a site of N with a defect on a site of N in wurtzite GaN, at the charge +1", "what_changes": "the partner", "about": "These values are gathered from the members' own records, and the series may have further members that aren't given here. A pair of members is compared in the methods that have both. The methods disagree on it if two put it in opposite orders, each by more than any stated margin, and it's otherwise too close to tell if one is within that margin. Signs are counted likewise. A percentage is null where the mean size is within the margin. Agreement between methods doesn't show that they're right.", "quantities": [{"quantity": "the relaxation volume with the Fermi level tied to the conduction band's edge, in Å³", "methods_and_checks": ["Plane-wave PAW DFT, from supercells' stresses, with each method on its own lattice. Against measurements, and as a share of their mean size, HSE06 missed the volumes of 12 dopants in Si, Ge, GaAs and diamond by 20% on average, the pressure shifts of 16 levels in Si, Ge, GaAs and InP by 19%, and the traceless dipoles of 6 defects in Si and diamond by 26%, with every clear sign right. Most of those levels' shifts are largely the band's own. No other host was checked, and so no oxide or nitride."], "members": [{"member": "F on a site of N", "HSE06": 24.7, "DD-r²SCAN": 24.1, "r²SCAN": 24.3}, {"member": "a vacancy of N", "HSE06": 17.3, "DD-r²SCAN": 16.9, "r²SCAN": 16.9}], "agreement": {"margin": 0.7, "all methods": {"on_each_member's_sign": {"agree": 2, "disagree": 0}, "on_each_pair's_order": {"agree": 1, "disagree": 0}}, "DD-r²SCAN against HSE06": {"on_each_member's_sign": {"agree": 2, "disagree": 0}, "on_each_pair's_order": {"agree": 1, "disagree": 0}, "mean_difference": -0.5, "mean_absolute_difference_as_percent_of_the_mean_size": 2.4, "mean_absolute_difference_in_changes_between_members_as_percent_of_their_mean_size": 2.7}, "r²SCAN against HSE06": {"on_each_member's_sign": {"agree": 2, "disagree": 0}, "on_each_pair's_order": {"agree": 1, "disagree": 0}, "mean_difference": -0.4, "mean_absolute_difference_as_percent_of_the_mean_size": 1.9, "mean_absolute_difference_in_changes_between_members_as_percent_of_their_mean_size": 0.0}}}]}